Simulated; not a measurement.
{"material": "Pnnm InS(010) on F-43m AlAs(110)", "family": "junctions of semiconductors and insulators", "design": {"substrate": "AlAs", "film": "InS", "fit": 1}, "method": "One abrupt interface between two stoichiometric slabs in vacuum, at 0 K, with the film strained to the substrate. Indices are on the axes of each space group's standard setting. Each crystal was relaxed beforehand in r²SCAN+rVV10 in VASP. The learned potential PET-MAD ranked its faces and endings, and with D3 chose the arrangement, and but for magnetic metals and some other magnets set the film's thinning and inner displacements and each slab's far face, which DFT holds as they are. r²SCAN+rVV10 in our DFT code (PAW, 480 eV, dipole correction) relaxed up to 6 Å on each side of the interface, and the same atoms of each slab alone, for up to three pairs of endings. The values are those of the pair with the highest work of separation less the cost of its two cuts, which is the potential's less what the bare slabs gain in DFT. Band edges are those of the unstrained bulk crystals in HSE06, plus any spin–orbit shift from r²SCAN in VASP, lined up by the atoms' potentials in each slab's middle, and followed to the interface along any field there.", "check_against_measurements": {"summary": "The valence offsets were compared with published measurements on 103 pairs, whatever face was measured, and the conduction offsets on 40, many of them derived from measured gaps. They were 0.91 and 0.93 eV off (root mean square). Half of the valence offsets were within 0.38 eV, but 19 missed by over 1 eV, and the worst by 3.9 eV. Sorted afterwards, those with a face that is said to be made neutral by a partly filled plane, or with a warning of a field, did no better than predicting no change, and those with a gap of over 6 eV were about 1.2 eV off. The work and the dipole are unchecked. About a fifth of the library was added after this comparison: most of its magnets, ordered alloys and semimetals, every crystal of over 24 atoms, and those with Pr, Nd or a noble gas.", "properties": {"valence offset": {"bar": "missed, with a mean error in a change of 0.92 eV, against a bar of 0.35 and 1.76 for predicting no change", "least_change_taken_as_resolved": "0.95 eV"}, "conduction offset": {"bar": "missed, with a mean error in a change of 0.70 eV, against a bar of 0.35 and 1.42 for predicting no change", "least_change_taken_as_resolved": "0.95 eV"}}}, "known_limit": "Our DFT code often warns that a k-mesh, which is shifted off Γ, lacks the crystal's symmetry. For 107 bulk crystals with that warning, the HSE06 gaps were within 0.1 eV of VASP's. Its effect on the slabs is untested.", "warnings": ["Nothing tests how far the two crystals would react in time, or whether this interface could be grown. Other faces, endings or oxygen contents can give very different values."], "caution": "Some of these results are doubtful; see the notes after them.", "substrate": {"formula": "AlAs", "space_group": "F-43m", "lattice_lengths_A": [5.667, 5.667, 5.667], "face": "(110)", "cells_in_the_ending": 1, "outer_planes_before_relaxing": "AlAs, AlAs at 2.0 Å", "on_the_relaxed_bare_face": "each element's outermost atom lies at a depth of 0.0 Å for As and 0.7 Å for Al", "hse06_gap_eV": 1.98, "r2scan_rvv10_gap_without_spin_orbit_coupling_eV": 1.76, "spin_orbit_coupling_included": true, "bare_ionisation_energy_eV": 5.76, "bare_electron_affinity_eV": 3.78}, "film": {"formula": "InS", "space_group": "Pnnm", "lattice_lengths_A": [4.488, 10.7, 3.954], "face": "(010)", "cells_in_the_ending": 1, "outer_planes_before_relaxing": "S, In at 0.4 Å, In at 2.9 Å", "on_the_relaxed_bare_face": "each element's outermost atom lies at a depth of 0.0 Å for S and 1.0 Å for In", "note": "The lattice lengths are the unstrained crystal's, and the bare levels the strained film's.", "hse06_gap_eV": 1.89, "r2scan_rvv10_gap_without_spin_orbit_coupling_eV": 1.48, "spin_orbit_coupling_included": true, "bare_ionisation_energy_eV": 6.96, "bare_electron_affinity_eV": 5.08}, "fit": "5 cells of InS(010) on 4 of AlAs(110), with [001] along [1-10], in 90.8 Å² and 172 atoms; the film is strained by +1.3% and +1.0% in the plane and +0.0% along its normal", "values": {"valence_offset_eV": -0.09, "conduction_offset_eV": -0.18, "work_of_separation_J_per_m2": 1.28, "shortest_distance_across_A": 2.23, "interface_dipole_eV": 1.11, "alignment": "between types I and II, as the two valence edges are nearly level"}, "standard_errors": {}, "definitions": {"valence_offset_eV": "The film's valence edge less the substrate's.", "conduction_offset_eV": "The film's conduction edge less the substrate's.", "work_of_separation_J_per_m2": "The energy to part the interface into two relaxed slabs, with the film still strained.", "shortest_distance_across_A": "The shortest distance between an atom of the substrate and one of the film.", "interface_dipole_eV": "How far joining raises the film's levels against the substrate's, from where a common vacuum level puts them."}, "search": ["the learned potential PET-MAD, with D3's dispersion, relaxed 32 placings, and has a work of separation of 1.26 J/m² for this one", "AlAs ends, before relaxing and in one cell of its face, in AlAs, AlAs at 2.0 Å", "InS ends, before relaxing and in one cell of its face, in S, In at 0.4 Å, In at 2.9 Å"], "other_endings": [], "bonding": "shortest distance across 2.23 Å (S–Al, the film's atom first); contacts within 1.17 times their covalent radii and 0.7 Å of both atoms' shortest: S–Al 4.4 per nm² at 2.23–2.32 Å, In–As 4.4 per nm² at 2.64–2.72 Å", "structure": {"cell_A": [[4.007, 0.0, 0.0], [0.0, 22.669, 0.0], [0.0, 0.0, 57.6]], "symbols": "Al As Al As Al As Al As Al As Al As Al As Al As Al As Al As Al As Al As Al As Al As Al As Al As Al As Al As Al As Al As Al As Al As Al As Al As Al As Al As Al As Al As Al As Al As Al As Al As Al As Al As Al As Al As S In In S S In In S S In In S S In In S S In In S S In In S S In In S S In In S S In In S S In In S S In In S S In In S S In In S S In In S S In In S S In In S S In In S S In In S S In In S S In In S S In In S S In In S S In In S S In In S S In In S", "substrate_atoms": 72, "positions_from_the_learned_potential_A": [[4.0, 22.24, 7.73], [2.0, 4.08, 7.05], [2.0, 2.85, 9.18], [4.01, 1.43, 9.29], [0.0, 22.65, 11.29], [2.0, 4.22, 11.25], [2.0, 2.83, 13.28], [0.0, 1.42, 13.28], [0.0, 0.0, 15.28], [2.0, 4.25, 15.28], [2.0, 2.83, 17.28], [0.0, 1.42, 17.28], [0.0, 22.56, 19.18], [2.0, 4.27, 19.29], [2.01, 2.58, 21.07], [0.01, 1.21, 21.18], [0.0, 22.5, 23.2], [2.02, 3.8, 23.1], [4.0, 5.24, 7.73], [2.0, 9.75, 7.05], [2.0, 8.52, 9.18], [4.01, 7.09, 9.29], [0.0, 5.65, 11.29], [2.0, 9.89, 11.25], [2.0, 8.5, 13.28], [0.0, 7.08, 13.28], [0.0, 5.67, 15.28], [2.0, 9.92, 15.28], [2.0, 8.5, 17.28], [0.0, 7.08, 17.28], [0.0, 5.72, 19.37], [2.0, 9.88, 19.38], [2.0, 8.56, 21.51], [0.0, 7.07, 21.53], [0.01, 5.14, 23.13], [1.99, 10.44, 23.19], [4.0, 10.91, 7.73], [2.0, 15.41, 7.05], [2.0, 14.18, 9.18], [4.01, 12.76, 9.29], [0.0, 11.32, 11.29], [2.0, 15.56, 11.25], [2.0, 14.17, 13.28], [0.0, 12.75, 13.28], [0.0, 11.33, 15.28], [2.0, 15.58, 15.28], [2.0, 14.17, 17.28], [0.0, 12.75, 17.28], [0.0, 11.34, 19.31], [2.0, 15.67, 19.21], [2.0, 14.36, 21.24], [4.0, 13.01, 21.13], [4.0, 11.81, 23.18], [2.0, 15.75, 23.28], [4.0, 16.57, 7.73], [2.0, 21.08, 7.05], [2.0, 19.85, 9.18], [4.01, 18.43, 9.29], [0.0, 16.99, 11.29], [2.0, 21.22, 11.25], [2.0, 19.84, 13.28], [0.0, 18.42, 13.28], [0.0, 17.0, 15.28], [2.0, 21.25, 15.28], [2.0, 19.84, 17.28], [0.0, 18.42, 17.28], [4.0, 17.04, 19.25], [2.01, 21.2, 19.26], [2.0, 19.8, 21.26], [4.01, 18.43, 21.24], [4.01, 17.12, 23.28], [2.01, 21.13, 23.29], [3.98, 8.39, 50.55], [1.97, 7.39, 49.55], [1.99, 10.54, 47.14], [3.99, 8.97, 46.81], [1.99, 6.71, 44.72], [3.99, 8.28, 44.37], [4.0, 9.34, 41.79], [1.99, 10.9, 41.43], [4.0, 8.63, 39.38], [1.99, 7.07, 39.01], [1.99, 10.54, 36.44], [3.99, 8.97, 36.09], [1.99, 6.71, 34.02], [3.99, 8.28, 33.67], [4.0, 9.34, 31.09], [1.99, 10.9, 30.73], [3.99, 8.77, 28.72], [1.97, 7.21, 28.49], [2.01, 10.14, 25.79], [4.0, 8.49, 25.34], [3.98, 12.92, 50.55], [1.97, 11.92, 49.55], [1.99, 15.07, 47.14], [3.99, 13.5, 46.81], [1.99, 11.24, 44.72], [3.99, 12.81, 44.37], [4.0, 13.87, 41.79], [1.99, 15.44, 41.43], [4.0, 13.17, 39.38], [1.99, 11.6, 39.01], [1.99, 15.07, 36.44], [3.99, 13.51, 36.09], [1.99, 11.24, 34.02], [3.99, 12.81, 33.67], [4.0, 13.87, 31.09], [1.99, 15.44, 30.73], [3.99, 13.08, 28.64], [1.99, 11.48, 28.29], [2.0, 14.57, 25.65], [4.0, 12.92, 25.23], [3.98, 17.46, 50.55], [1.97, 16.45, 49.55], [1.99, 19.61, 47.14], [3.99, 18.03, 46.81], [1.99, 15.78, 44.72], [3.99, 17.34, 44.37], [4.0, 18.4, 41.79], [1.99, 19.97, 41.43], [4.0, 17.7, 39.38], [1.99, 16.13, 39.01], [1.99, 19.61, 36.44], [3.99, 18.04, 36.09], [1.99, 15.78, 34.02], [3.99, 17.34, 33.67], [4.0, 18.4, 31.09], [1.99, 19.97, 30.73], [4.0, 17.59, 28.63], [1.99, 16.0, 28.23], [2.0, 19.78, 25.58], [0.0, 18.18, 25.28], [3.98, 21.99, 50.55], [1.97, 20.99, 49.55], [1.99, 1.47, 47.14], [3.99, 22.57, 46.81], [1.99, 20.31, 44.72], [3.99, 21.88, 44.37], [4.0, 0.27, 41.79], [1.99, 1.84, 41.43], [4.0, 22.23, 39.38], [1.99, 20.67, 39.01], [1.99, 1.47, 36.44], [3.99, 22.57, 36.09], [1.99, 20.31, 34.02], [3.99, 21.88, 33.67], [4.0, 0.27, 31.09], [1.99, 1.84, 30.73], [4.0, 22.28, 28.64], [1.99, 20.71, 28.27], [2.01, 2.41, 25.44], [0.0, 0.83, 25.2], [3.98, 3.85, 50.55], [1.97, 2.85, 49.55], [1.99, 6.01, 47.14], [3.99, 4.43, 46.81], [1.99, 2.18, 44.72], [3.99, 3.74, 44.37], [4.0, 4.8, 41.79], [1.99, 6.37, 41.43], [4.0, 4.1, 39.38], [1.99, 2.53, 39.01], [1.99, 6.01, 36.44], [3.99, 4.44, 36.09], [1.99, 2.18, 34.02], [3.99, 3.74, 33.67], [4.0, 4.8, 31.09], [1.99, 6.37, 30.73], [4.0, 4.2, 28.69], [1.99, 2.66, 28.28], [2.05, 6.65, 25.92], [0.04, 5.16, 25.39]], "relaxed_positions_A": [[4.0, 22.24, 7.73], [2.0, 4.08, 7.05], [2.0, 2.85, 9.18], [4.01, 1.43, 9.29], [0.0, 22.65, 11.29], [2.0, 4.22, 11.25], [2.0, 2.83, 13.28], [0.0, 1.42, 13.28], [0.0, 0.0, 15.28], [2.0, 4.25, 15.28], [2.0, 2.83, 17.28], [0.0, 1.42, 17.28], [0.0, 22.56, 19.19], [2.0, 4.27, 19.29], [2.01, 2.58, 21.08], [0.01, 1.21, 21.19], [0.0, 22.5, 23.22], [2.02, 3.8, 23.11], [4.0, 5.24, 7.73], [2.0, 9.75, 7.05], [2.0, 8.52, 9.18], [4.01, 7.09, 9.29], [0.0, 5.65, 11.29], [2.0, 9.89, 11.25], [2.0, 8.5, 13.28], [0.0, 7.08, 13.28], [0.0, 5.67, 15.28], [2.0, 9.92, 15.28], [2.0, 8.5, 17.28], [0.0, 7.08, 17.28], [0.0, 5.72, 19.37], [2.0, 9.88, 19.38], [2.0, 8.56, 21.53], [0.0, 7.07, 21.53], [0.02, 5.16, 23.16], [1.99, 10.43, 23.21], [4.0, 10.91, 7.73], [2.0, 15.41, 7.05], [2.0, 14.18, 9.18], [4.01, 12.76, 9.29], [0.0, 11.32, 11.29], [2.0, 15.56, 11.25], [2.0, 14.17, 13.28], [0.0, 12.75, 13.28], [0.0, 11.33, 15.28], [2.0, 15.58, 15.28], [2.0, 14.17, 17.28], [0.0, 12.75, 17.28], [-0.0, 11.33, 19.31], [2.0, 15.67, 19.21], [2.0, 14.35, 21.24], [4.0, 13.0, 21.13], [3.99, 11.81, 23.21], [2.0, 15.72, 23.29], [4.0, 16.57, 7.73], [2.0, 21.08, 7.05], [2.0, 19.85, 9.18], [4.01, 18.43, 9.29], [0.0, 16.99, 11.29], [2.0, 21.22, 11.25], [2.0, 19.84, 13.28], [0.0, 18.42, 13.28], [0.0, 17.0, 15.28], [2.0, 21.25, 15.28], [2.0, 19.84, 17.28], [0.0, 18.42, 17.28], [4.0, 17.03, 19.25], [2.01, 21.19, 19.26], [2.0, 19.79, 21.27], [4.01, 18.42, 21.24], [4.0, 17.11, 23.29], [2.01, 21.12, 23.31], [3.98, 8.4, 50.57], [1.97, 7.4, 49.57], [1.99, 10.56, 47.16], [3.99, 8.98, 46.83], [1.99, 6.73, 44.75], [3.99, 8.29, 44.39], [4.0, 9.35, 41.82], [1.99, 10.92, 41.46], [4.0, 8.65, 39.4], [1.99, 7.08, 39.04], [1.99, 10.56, 36.47], [3.99, 8.99, 36.11], [1.99, 6.73, 34.05], [3.99, 8.29, 33.69], [4.0, 9.35, 31.12], [1.99, 10.92, 30.76], [3.99, 8.79, 28.73], [1.97, 7.21, 28.51], [2.01, 10.14, 25.84], [3.99, 8.48, 25.29], [3.98, 12.94, 50.57], [1.97, 11.94, 49.57], [1.99, 15.09, 47.16], [3.99, 13.52, 46.83], [1.99, 11.26, 44.75], [3.99, 12.83, 44.39], [4.0, 13.89, 41.82], [1.99, 15.45, 41.46], [4.0, 13.18, 39.4], [1.99, 11.62, 39.04], [1.99, 15.09, 36.47], [3.99, 13.52, 36.11], [1.99, 11.26, 34.05], [3.99, 12.83, 33.69], [4.0, 13.89, 31.12], [1.99, 15.45, 30.76], [3.99, 13.1, 28.67], [1.99, 11.48, 28.32], [1.99, 14.57, 25.68], [3.99, 12.92, 25.24], [3.98, 17.47, 50.57], [1.97, 16.47, 49.57], [1.99, 19.62, 47.16], [3.99, 18.05, 46.83], [1.99, 15.79, 44.75], [3.99, 17.36, 44.39], [4.0, 18.42, 41.82], [1.99, 19.99, 41.46], [4.0, 17.72, 39.4], [1.99, 16.15, 39.04], [1.99, 19.62, 36.47], [3.99, 18.06, 36.11], [1.99, 15.79, 34.05], [3.99, 17.36, 33.69], [4.0, 18.42, 31.12], [1.99, 19.99, 30.76], [4.0, 17.6, 28.66], [1.99, 16.0, 28.25], [2.0, 19.75, 25.61], [-0.0, 18.16, 25.29], [3.98, 22.01, 50.57], [1.97, 21.0, 49.57], [1.99, 1.49, 47.16], [3.99, 22.58, 46.83], [1.99, 20.33, 44.75], [3.99, 21.89, 44.39], [4.0, 0.28, 41.82], [1.99, 1.85, 41.46], [4.0, 22.25, 39.4], [1.99, 20.68, 39.04], [1.99, 1.49, 36.47], [3.99, 22.59, 36.11], [1.99, 20.33, 34.05], [3.99, 21.89, 33.69], [4.0, 0.28, 31.12], [1.99, 1.85, 30.76], [4.0, 22.29, 28.66], [1.99, 20.72, 28.29], [2.01, 2.42, 25.46], [0.0, 0.84, 25.21], [3.98, 3.87, 50.57], [1.97, 2.87, 49.57], [1.99, 6.02, 47.16], [3.99, 4.45, 46.83], [1.99, 2.19, 44.75], [3.99, 3.76, 44.39], [4.0, 4.82, 41.82], [1.99, 6.38, 41.46], [4.0, 4.11, 39.4], [1.99, 2.55, 39.04], [1.99, 6.02, 36.47], [3.99, 4.45, 36.11], [1.99, 2.19, 34.05], [3.99, 3.76, 33.69], [4.0, 4.82, 31.12], [1.99, 6.38, 30.76], [4.0, 4.22, 28.71], [2.0, 2.68, 28.31], [2.05, 6.67, 25.94], [0.04, 5.16, 25.41]], "largest_force_eV_per_A": 0.032}, "notes_on_the_results": {"warnings": ["Alone, the slab of InS has rearranged, moving an atom of S by 1.9 Å. Its bare levels are that slab's, and the work is measured against it."]}, "run_times": ["structure search with the learned potential PET-MAD and D3 (172 atoms): 395 s on 16 vCPUs (AMD EPYC).", "r²SCAN+rVV10 potentials and edges of a bulk crystal in our DFT code, 2 runs (2 to 8 atoms): 4 to 10 s each on 16 vCPUs (AMD EPYC, Intel Xeon).", "HSE06 band edges of a bulk crystal in our DFT code, 2 runs (2 to 8 atoms): 6 to 8 s each on 16 vCPUs (AMD EPYC).", "r²SCAN+rVV10 relaxation of a slab in our DFT code, 3 runs (72 to 172 atoms): 95 to 624 s each on 16 vCPUs (AMD EPYC, Intel Xeon).", "r²SCAN+rVV10 single point of a slab in our DFT code, 3 runs (72 to 172 atoms): 48 to 367 s each on 16 vCPUs (AMD EPYC, Intel Xeon)."]}